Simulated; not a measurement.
{"formula": "K3PoS2", "space_group": "P-62m", "property": "plasma frequency and Fermi velocity", "method": {"name": "r²SCAN+rVV10", "program": "The DFT code and BoltzTraP2 26.3.1", "known_error": "In our tests on 28 metals, its plasma frequencies missed the measured ones by 13% in the median and were mostly too high, most of all in the magnets Fe and FeSn, at 1.7 and 2.6 times the measured."}, "notes": ["BoltzTraP2 interpolated the bands from 4830 irreducible k-points. The sums over the Fermi surface are at 300 K, without spin–orbit coupling. The plasma frequency is Drude's, unscreened. All electrons are taken to have one mean free path λ, which isn't calculated. Correlations that make electrons heavier are left out.", "These are the figures of the magnetic order that is given, and can change much with that order.", "The remaining notes are on the crystal's structure and ground state.", "Nearly all the compounds of Po from which the hull is built are copies of like elements' compounds, so a missing competing phase is likelier than usual."], "caution": "Some of these results are doubtful; see the notes after them.", "structure": {"cell": {"a": 8.883, "c": 6.238}, "sites": [["K", "3f", 0.3494, 0, 0], ["K", "3g", 0.6237, 0, 0.5], ["Po", "2e", 0, 0, 0.253], ["S", "4h", "1/3", "2/3", 0.1727]], "relaxed_in": "r²SCAN+rVV10", "starting_structure": "a guess, made by putting other elements into another crystal's structure, with its cell estimated from like compounds, by learned potentials and a fit to DFT's volumes"}, "values": {"plasma_frequency_eV": 2.66, "rms_fermi_velocity_1e5_m_per_s": 5.9, "resistivity_times_mean_free_path_1e-16_ohm_m2": 83.3, "lowest_plasma_frequency_eV": 0.14, "highest_plasma_frequency_eV": 4.6, "resistivity_times_mean_free_path_along_best_axis_1e-16_ohm_m2": 28.5, "resistivity_times_mean_free_path_along_worst_axis_1e-16_ohm_m2": null, "spin_polarisation_of_current_percent": -5}, "ground_state": {"method": "r²SCAN+rVV10", "program": "dft", "energy_above_hull_meV_per_atom": 58, "magnetic_order": "ferromagnetic", "kind_of_order_is_decided_in_this_method": false}, "notes_on_the_results": {"notes": ["The plasma frequency is 0.14 eV in the ab plane and 4.60 along c, with a root mean square of 2.66.", "The resistivity times λ is 2200 × 10⁻¹⁶ Ω m² in the ab plane and 28.5 along c, with a harmonic mean of 83.3. A product of over 999 isn't given as a value, since it is only rough, and the k-mesh's noise can make it far too low.", "The mean plasma frequency is 1.83 eV for the majority spin and 1.93 eV for the minority spin, which add in squares. In these sums the two spins have 0.03 and 0.25 states per eV and atom, with root-mean-square velocities of 13.3 and 4.49 × 10⁵ m/s. With one relaxation time, the current's spin polarisation is 5%, in favour of the minority spin.", "A plasma frequency under 0.2 eV may be mostly the k-mesh's noise.", "Its free electrons move almost only along one direction. Such a metal often opens a gap by a Peierls distortion, which needs a larger cell or less symmetry than the relaxation allows.", "The remaining notes are on the crystal's structure and ground state.", "The magnetic order is undecided, since no order with opposed spins was tried. DFT often gives a metal weak moments that the real one lacks, so this one's may not be real.", "Spin–orbit coupling takes the ground state's density of states at the Fermi level from 0.24 to 0.09 per eV per atom."]}, "run_times": {"this_property": ["r²SCAN+rVV10 single point with band energies, 18 runs (12 atoms, 288 k-points, spin-polarised): from 69 s (bands at 60 k-points) to 16 min (bands at 966 k-points) on 16 vCPUs, summing to 2.1 h.", "BoltzTraP2, band interpolation and Boltzmann transport, 6 runs (12 atoms, 6 bands): from 3 s (128 irreducible k-points) to 34 s (1,870 irreducible k-points) on 4 vCPUs (AMD EPYC), summing to 58 s.", "BoltzTraP2, band interpolation and Boltzmann transport (12 atoms, 6 bands, 4,830 irreducible k-points): 2.2 min on 32 vCPUs (AMD EPYC).", "Together these used 34 vCPU-hours."]}}